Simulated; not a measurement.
{"formula": "Cs3GeSe3", "space_group": "C2/m", "property": "Bader charges", "method": {"name": "r²SCAN+rVV10, with Bader's analysis of the density", "program": "our DFT code", "known_error": "In our tests on over 100 crystals, our DFT code's and VASP's mean charges of an element differed by 0.01 e in the median, and by about 0.3 e at most, in perchlorates, where our DFT code's match a calculation with all the electrons."}, "notes": ["A Bader charge is not an oxidation state: in a salt it's usually smaller, and in an alloy it also counts how the atoms share the space.", "Our own script averages the atoms' charges, and gives any maximum of the density on a bond between two like atoms of a non-metal or metalloid to those atoms.", "The remaining notes are on the crystal's structure and ground state.", "The gap in r²SCAN+rVV10 is typically 20 to 30% too narrow, by our tests."], "structure": {"cell": {"a": 9.63, "b": 13.804, "c": 8.866, "beta": 115.12}, "sites": [["Cs", "4e", 0.25, 0.25, 0], ["Cs", "4h", 0, 0.1678, 0.5], ["Cs", "4i", 0.2759, 0, 0.3178], ["Ge", "4i", 0.3902, 0, 0.855], ["Se", "4i", 0.1475, 0, 0.8662], ["Se", "8j", 0.0916, 0.3597, 0.2907]], "relaxed_in": "r²SCAN+rVV10", "starting_structure": "a guess, made by putting other elements into another crystal's structure, and relaxing or resizing it with learned potentials"}, "values": {"mean_charges_e": {"Cs": 0.78, "Ge": 0.78, "Se": -1.04}, "mean_basin_volumes_Å3": {"Cs": 39.7, "Ge": 17.5, "Se": 42.3}}, "ground_state": {"method": "r²SCAN+rVV10", "program": "our DFT code", "energy_above_hull_meV_per_atom": 0, "magnetic_order": "none"}, "run_times": {"this_property": ["Our DFT code, r²SCAN+rVV10 single point with Bader charges (14 atoms, 84 k-points): 36 s on 16 vCPUs (Intel Xeon)."]}}